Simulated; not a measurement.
{"formula": "Ba9SrTi10O30", "space_group": "P4", "property": "the electronic and static permittivities, Born charges and optical vibrations at Γ", "method": {"name": "the dielectric response, starting from the crystal as relaxed in revPBE+D3", "program": "our DFT code", "run_in": "revPBE+D3", "as_run": ["Our DFT code calculated the response to a field and the vibrations at Γ by perturbation theory in revPBE+D3, for the relaxed crystal."], "by_quantity": ["birefringence: revPBE+D3, of the electrons alone, at long wavelengths; in size", "refractive index: revPBE+D3, of the electrons alone, at long wavelengths"], "in_general": "Perturbation theory gives the electronic permittivity and, except in most magnets, the Born charges. Where it can't take the ground state's functional, another stands in. Harmonic vibrations give the ions' part. Against measurements, r²SCAN's electronic permittivity was typically 5% off (HSE06's 2%), at worst 31% high or 66% low, and the top frequency 3%. Across 120 crystals, r²SCAN's static permittivity was typically 4% off below 20, and 21% above. Our DFT code gives the electrons' response and force constants. A repeat uses VASP. Our own scripts take slopes where runs give only forces or Berry phases, impose symmetry and sum rules, find the modes, and apply Gonze and Lee's formulas.", "caveats": ["But for a few atoms, the crystal's cell is nearly 10 copies of a smaller one. The smaller cell's bands and phonon branches are folded into this one's zone, so a gap may be direct, or a state or mode lie at Γ, only by that folding.", "The real crystal has Ba and Sr at random. This is an ordered model of it, in a supercell of ten formula units."]}, "notes": ["Our DFT code calculated the response to a field and the vibrations at Γ by perturbation theory in revPBE+D3, for the relaxed crystal.", "But for a few atoms, the crystal's cell is nearly 10 copies of a smaller one. The smaller cell's bands and phonon branches are folded into this one's zone, so a gap may be direct, or a state or mode lie at Γ, only by that folding."], "caution": "Some of these results are doubtful; see the notes after them.", "values": {"electronic_permittivity": 6.02, "static_permittivity": null, "refractive_index": 2.454, "birefringence": 0.158, "lowest_optical_vibration_at_Γ_in_cm⁻¹": -119, "highest_vibration_at_Γ_without_the_longitudinal_shift_in_cm⁻¹": 764, "highest_vibration_at_Γ_with_the_longitudinal_shift_in_cm⁻¹": 764}, "structure": {"cell": {"a": 8.874, "c": 8.152}, "sites": [["Ba", "1a", 0, 0, 0], ["Ba", "4d", 0.1995, 0.4006, -0.0004], ["Ba", "4d", 0.1996, 0.4004, 0.5001], ["Sr", "1a", 0, 0, 0.4929], ["Ti", "1b", 0.5, 0.5, 0.2419], ["Ti", "1b", 0.5, 0.5, 0.7412], ["Ti", "4d", 0.0998, 0.7012, 0.2429], ["Ti", "4d", 0.0993, 0.7021, 0.7401], ["O", "1b", 0.5, 0.5, 0.016], ["O", "1b", 0.5, 0.5, 0.5158], ["O", "2c", 0, 0.5, 0.2613], ["O", "2c", 0, 0.5, 0.7581], ["O", "4d", 0.0986, 0.1976, 0.2637], ["O", "4d", 0.0991, 0.1988, 0.7591], ["O", "4d", 0.0996, 0.7011, 0.017], ["O", "4d", 0.0988, 0.705, 0.5151], ["O", "4d", 0.3003, 0.6012, 0.2606], ["O", "4d", 0.3, 0.6011, 0.7595]], "relaxed_in": "revPBE+D3", "starting_structure": "a guess, made by putting Sr on some of the Ba sites of a supercell of BaTiO3"}, "notes_on_the_results": {"notes": ["Electronic permittivity ε∞, with the ions held: 6.28 in the plane of a and b and 5.51 along c, with a mean of 6.02. Well below the gap and above the vibrations, the mean gives a refractive index of 2.454, and the birefringence is 0.158, with the lower index for a field along c.", "Born charges in e, as means over directions, with their range over an element's sites: Ba +2.79 to +2.80, Sr +2.62, Ti +6.51 to +6.54, O −3.24 to −2.85.", "The static permittivity is too unsure to count as a result. A vibration at Γ is imaginary, at 119i cm⁻¹, so in revPBE+D3 the crystal would distort, unless zero-point motion or heat holds it. The ions' response holds only at a minimum. From the electrons and the real vibrations alone, the static permittivity would be 9.74 in the plane of a and b and 26.8 along c, with a mean of 15.4.", "Optical vibrations at Γ, without the longitudinal shift, run from 119i to 764 cm⁻¹, and number 147. Other imaginary ones lie at 89i cm⁻¹. The lowest one's kinetic energy is 54% O and 46% Ti, and the highest one's 92% O. With the field that a long polar wave brings, the polar vibrations reach 759 cm⁻¹ at most, so the highest frequency is still the 764 of one that isn't polar.", "By site, the lowest vibration's kinetic energy is 18% Ti3 and 18% Ti4."], "on_the_method": {"caveats": ["The static permittivity is too unsure to count as a result. A vibration at Γ is imaginary, at 119i cm⁻¹, so in revPBE+D3 the crystal would distort, unless zero-point motion or heat holds it.", "Other imaginary ones lie at 89i cm⁻¹."]}}, "run_times": {"this_calculation": ["Our DFT code, revPBE+D3 DFPT Γ-point phonons, permittivity and Born charges with their ground state (50 atoms, 36 k-points, 4×4×4 k-mesh for the field's response in a reduced basis): 1.9 h on 16 vCPUs (AMD EPYC)."]}}